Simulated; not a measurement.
{"formula": "RaEuBr4", "space_group": "C2/c", "property": "magnetic ground state among collinear orders", "method": {"name": "r²SCAN+rVV10", "program": "dft", "known_error": "On compounds whose moments are Eu's in our tests, it told rightly whether a magnet has a net moment or is an antiferromagnet in 40 of 65, gave a net moment to 25 of the 51 antiferromagnets, and gave moments to all 6 that have no magnetic order."}, "notes": ["The moments are spins alone, and a site's is that within a sphere whose radius is about 0.4 of its atom's shortest bond.", "The values with spin–orbit coupling rest on a further run, with no atom moved and the spins started along c. All the others leave it out.", "Nearly all the compounds of Ra from which the hull is built are copies of like elements' compounds, so a missing competing phase is likelier than usual.", "r²SCAN can make the volume of a compound of divalent Eu 5% too small.", "r²SCAN puts europium's filled 4f states too high, so the real gap may be much wider than r²SCAN's.", "With spin–orbit coupling a gap in r²SCAN+rVV10 is usually too narrow, so it needn't be nearer the real one than the gap without."], "caution": "Some of these results are doubtful; see the notes after them.", "structure": {"cell": {"a": 9.862, "b": 14.052, "c": 7.313, "beta": 123.18}, "sites": [["Ra", "4e", 0, 0.1359, 0.25], ["Eu", "4e", 0, 0.5064, 0.25], ["Br", "8f", 0.1082, 0.33, 0.5726], ["Br", "8f", 0.2091, 0.0625, 0.7784]], "relaxed_in": "r²SCAN+rVV10", "starting_structure": "a guess, made by putting other elements into a structure that a learned potential had relaxed, and scaling its cell"}, "values": {"magnetic_order": "ferromagnetic", "kind_of_order_is_decided_in_this_method": false, "net_moment_μB_per_formula_unit": 7.0, "magnetisation_T": 0.38, "site_moments_μB": {"Eu": 6.91}, "with_spin_orbit": {"sizes_of_spin_moments_μB": {"Eu": 6.88}, "net_spin_moment_μB_per_formula_unit": 6.98}, "without_it_on_the_same_k_points": {"sizes_of_spin_moments_μB": {"Eu": 6.91}, "net_spin_moment_μB_per_formula_unit": 7.0}, "list_of_orders": [{"order": "parallel spins", "energy_meV_per_magnetic_atom": 0}, {"order": "spins opposed in none of the Eu–Eu pairs at 3.66 Å and half at 8.05 Å", "energy_meV_per_magnetic_atom": 0.1}, {"order": "spins opposed in none of the Eu–Eu pairs at 3.66 Å and all at 8.05 Å", "energy_meV_per_magnetic_atom": 0.1}, {"order": "spins opposed in half of the Eu–Eu pairs at 3.66 Å and half at 8.05 Å", "energy_meV_per_magnetic_atom": 7.7}, {"order": "spins opposed in all of the Eu–Eu pairs at 3.66 Å and all at 8.05 Å", "energy_meV_per_magnetic_atom": 13.8}]}, "ground_state": {"method": "r²SCAN+rVV10", "program": "dft", "energy_above_hull_meV_per_atom": 51}, "notes_on_the_results": {"notes": ["By their coarse meshes of k-points, the list's energies can be several meV off.", "The magnetic order is undecided, since the lowest states are too close to rank with confidence. One of them has opposed spins and no net moment, and the values are for another.", "This is the lowest state found from nine collinear starts. The list's distances and energies, per Eu, are from rougher runs with fewer k-points, on the structure relaxed from parallel spins. With the full k-points, and relaxed only where that promised a gain, the best other state lies 0.1 meV per Eu higher. The list leaves out further states, from +7.8 up."]}}